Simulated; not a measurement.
{"material": "Pm-3m YMg(110) on F-43m ZnSe(110)", "family": "metals on semiconductors and insulators", "design": {"substrate": "ZnSe", "film": "YMg", "fit": 1}, "method": "One abrupt interface between two stoichiometric slabs in vacuum, at 0 K, with the film strained to the substrate. Indices are on the axes of each space group's standard setting. Each crystal was relaxed beforehand in r²SCAN+rVV10 in VASP. The learned potential PET-MAD ranked its faces and endings, and with D3 chose the arrangement, and but for magnetic metals and some other magnets set the film's thinning and inner displacements and each slab's far face, which DFT holds as they are. r²SCAN+rVV10 in our DFT code (PAW, 480 eV, dipole correction) relaxed up to 6 Å on each side of the interface, and the same atoms of each slab alone, for up to three pairs of endings. The values are those of the pair with the highest work of separation less the cost of its two cuts, which is the potential's less what the bare slabs gain in DFT. Band edges are those of the unstrained bulk crystals in HSE06, plus any spin–orbit shift from r²SCAN in VASP, lined up by the atoms' potentials in each slab's middle, and followed to the interface along any field there.", "check_against_measurements": {"summary": "The barriers were compared with published measurements on 249 pairs, whatever face was measured and with a pair's two barriers related by its measured gap, and were 0.45 eV off for electrons and 0.53 for holes (root mean square), with the largest misses on wide gaps. Their differences between two substrates under one metal beat predicting none, though for electrons only narrowly without the gaps of over 5 eV, but those between two metals on one substrate didn't: they were 0.44 eV off against 0.38, though 70% of those measured at 0.2 eV or more had the right sign. The works were compared with those of 62 pairs, mostly from liquid drops on ceramics or glass and then raised by 28% (the median by which the solid metals' calculated surface energies exceed their liquids' measured surface tensions), and were 0.76 J/m² too high on average, most of all on nitrides, SiC and diamond, and their differences were worse than predicting none (1.04 against 0.54 J/m²). The dipole is unchecked. Where two metals' barriers were calculated to differ by 0.65 eV or more, the measured difference was typically a third of that, so a ranking of metals is the calculation's, and may not hold in real contacts. The 25 electron barriers that were calculated at 0.6 eV or less, with 1.5 eV or more for holes, were 0.5 eV too low on average. About a fifth of the library was added after this comparison: most of its magnets, ordered alloys and semimetals, every crystal of over 24 atoms, and those with Pr, Nd or a noble gas. Eleven electron barriers with those metals, seven of them Cr's, were then 0.77 eV off, or 0.43 without Cr on BN, which was 2.2 eV too low. Three more were stopped unfinished.", "properties": {"electron barrier": {"bar": "missed, with an error in a change of substrate of 0.63 eV, against a bar of 0.40 and 1.31 for predicting no change", "least_change_taken_as_resolved": "0.65 eV"}, "hole barrier": {"bar": "missed, with an error in a change of substrate of 0.80 eV, against a bar of 0.40 and 1.71 for predicting no change", "least_change_taken_as_resolved": "0.8 eV"}}, "failed": {"a barrier's change between two metals on one substrate": "an error of 0.44 eV, against a bar of 0.40 and 0.38 for predicting no change", "work of separation": "an error in a change of 1.04 J/m², against a bar of 0.45 and 0.54 for predicting no change"}}, "known_limit": "Against measurements of liquid metals on crystals with a gap, this method's works of separation did worse than predicting no change. They are those of ideal, clean faces, and can be many times the measured ones, above all on diamond, SiC and nitrides. Our DFT code often warns that a k-mesh, which is shifted off Γ, lacks the crystal's symmetry. For 107 bulk crystals with that warning, the HSE06 gaps were within 0.1 eV of VASP's. Its effect on the slabs is untested.", "warnings": ["Nothing tests how far the two crystals would react in time, or whether this interface could be grown. Other faces, endings or oxygen contents can give very different values."], "substrate": {"formula": "ZnSe", "space_group": "F-43m", "lattice_lengths_A": [5.645, 5.645, 5.645], "face": "(110)", "cells_in_the_ending": 1, "outer_planes_before_relaxing": "ZnSe, ZnSe at 2.0 Å", "on_the_relaxed_bare_face": "each element's outermost atom lies at a depth of 0.0 Å for Se and 0.6 Å for Zn", "hse06_gap_eV": 2.34, "r2scan_rvv10_gap_without_spin_orbit_coupling_eV": 1.87, "spin_orbit_coupling_included": true, "bare_ionisation_energy_eV": 6.18, "bare_electron_affinity_eV": 3.84}, "film": {"formula": "YMg", "space_group": "Pm-3m", "lattice_lengths_A": [3.802, 3.802, 3.802], "face": "(110)", "cells_in_the_ending": 1, "outer_planes_before_relaxing": "YMg, YMg at 2.7 Å", "on_the_relaxed_bare_face": "each element's outermost atom lies at a depth of 0.0 Å for Mg and 0.2 Å for Y", "note": "The lattice lengths are the unstrained crystal's, and the bare levels the strained film's.", "bare_work_function_eV": 3.48}, "fit": "1 cell of YMg(110) on 1 of ZnSe(110), with [001] along [1-10], in 22.5 Å² and 30 atoms; the film is strained by +5.0% and +5.0% in the plane and −2.2% along its normal", "values": {"electron_barrier_eV": 0.36, "hole_barrier_eV": 1.98, "work_of_separation_J_per_m2": 1.83, "shortest_distance_across_A": 2.78, "interface_dipole_eV": -0.72}, "standard_errors": {}, "definitions": {"electron_barrier_eV": "The substrate's conduction edge less the Fermi level.", "hole_barrier_eV": "The Fermi level less the substrate's valence edge.", "work_of_separation_J_per_m2": "The energy to part the interface into two relaxed slabs, with the film still strained.", "shortest_distance_across_A": "The shortest distance between an atom of the substrate and one of the film.", "interface_dipole_eV": "How far joining raises the film's levels against the substrate's, from where a common vacuum level puts them."}, "search": ["the learned potential PET-MAD, with D3's dispersion, relaxed 32 placings, and has a work of separation of 1.85 J/m² for this one", "ZnSe ends, before relaxing and in one cell of its face, in ZnSe, ZnSe at 2.0 Å", "YMg ends, before relaxing and in one cell of its face, in YMg, YMg at 2.7 Å"], "other_endings": [], "bonding": "shortest distance across 2.78 Å (Mg–Zn, the film's atom first); contacts within 1.17 times their covalent radii and 0.7 Å of both atoms' shortest: Mg–Zn 8.9 per nm² at 2.78 Å, Mg–Se 4.4 per nm² at 2.85 Å, Y–Se 8.9 per nm² at 2.92 Å, Y–Zn 8.9 per nm² at 3.11–3.41 Å", "structure": {"cell_A": [[3.991, 0.0, 0.0], [0.0, 5.645, 0.0], [0.0, 0.0, 44.8]], "symbols": "Zn Se Zn Se Zn Se Zn Se Zn Se Zn Se Zn Se Zn Se Zn Se Zn Se Y Mg Y Mg Y Mg Y Mg Y Mg", "substrate_atoms": 20, "positions_from_the_learned_potential_A": [[1.99, 3.24, 7.74], [3.99, 4.36, 7.11], [0.0, 5.63, 9.18], [2.0, 1.41, 9.28], [2.0, 2.83, 11.28], [0.0, 4.25, 11.24], [0.0, 0.0, 13.25], [2.0, 1.41, 13.25], [2.0, 2.82, 15.25], [0.0, 4.23, 15.25], [0.0, 0.0, 17.24], [2.0, 1.41, 17.24], [2.0, 2.82, 19.24], [0.0, 4.23, 19.24], [0.0, 0.0, 21.2], [2.0, 1.4, 21.24], [2.0, 2.84, 23.16], [0.0, 4.24, 23.23], [0.01, 5.19, 25.52], [1.99, 1.49, 25.27], [0.0, 2.45, 37.51], [2.0, 5.28, 37.69], [0.0, 5.28, 35.1], [2.0, 2.46, 35.01], [0.0, 2.46, 32.45], [2.0, 5.28, 32.45], [0.0, 5.23, 29.9], [2.0, 2.38, 29.73], [3.99, 2.52, 27.07], [2.0, 5.3, 27.43]], "relaxed_positions_A": [[1.99, 3.24, 7.74], [3.99, 4.36, 7.11], [0.0, 5.63, 9.18], [2.0, 1.41, 9.28], [2.0, 2.83, 11.28], [0.0, 4.25, 11.24], [0.0, 0.0, 13.25], [2.0, 1.41, 13.25], [2.0, 2.82, 15.25], [0.0, 4.23, 15.25], [0.0, 0.0, 17.24], [2.0, 1.41, 17.24], [2.0, 2.82, 19.24], [0.0, 4.23, 19.24], [0.0, 0.01, 21.23], [2.0, 1.4, 21.22], [2.0, 2.83, 23.19], [0.0, 4.24, 23.22], [0.0, 5.16, 25.5], [2.0, 1.48, 25.27], [-0.0, 2.51, 37.6], [2.0, 5.33, 37.78], [-0.0, 5.34, 35.18], [2.0, 2.52, 35.1], [0.0, 2.52, 32.54], [2.0, 5.34, 32.54], [0.0, 5.32, 29.98], [2.0, 2.48, 29.83], [3.99, 2.51, 27.13], [2.0, 5.28, 27.44]], "largest_force_eV_per_A": 0.018}, "run_times": ["structure search with the learned potential PET-MAD and D3 (30 atoms): 110 s on 16 vCPUs (AMD EPYC).", "r²SCAN+rVV10 potentials and edges of a bulk crystal in our DFT code (2 atoms): 5 s on 16 vCPUs (Intel Xeon).", "HSE06 band edges of a bulk crystal in our DFT code (2 atoms): 6 s on 16 vCPUs (AMD EPYC).", "r²SCAN+rVV10 relaxation of a slab in our DFT code, 3 runs (10 to 30 atoms): 12 to 97 s each on 16 vCPUs (AMD EPYC).", "r²SCAN+rVV10 single point of a slab in our DFT code, 3 runs (10 to 30 atoms): 7 to 50 s each on 16 vCPUs (AMD EPYC)."]}